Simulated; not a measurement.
{"formula": "Ca4Ir7As6", "space_group": "Im-3m", "property": "Bader charges", "method": {"name": "r²SCAN, with Bader's analysis of the density", "program": "our DFT code", "known_error": "In our tests on over 100 crystals, our DFT code's and VASP's mean charges of an element differed by 0.01 e in the median, and by about 0.3 e at most, in perchlorates, where our DFT code's match a calculation with all the electrons."}, "notes": ["Sites are numbered by element in the order of the structure's list, and are given only where an element's atoms differ by 0.05 e or more.", "A Bader charge is not an oxidation state: in a salt it's usually smaller, and in an alloy it also counts how the atoms share the space.", "Our own script averages the atoms' charges, and gives any maximum of the density on a bond between two like atoms of a non-metal or metalloid to those atoms.", "Electrons between the atoms, as in an electride, count as an atom's unless the density has a maximum there.", "The values leave out spin–orbit coupling."], "values": {"mean_charges_e": {"Ca": 1.38, "Ir": -0.58, "As": -0.24}, "charges_of_unlike_sites_e": {"Ir1": -0.38, "Ir2": -0.61}, "mean_basin_volumes_Å3": {"Ca": 11.4, "Ir": 19.6, "As": 17.9}}, "structure": {"cell": {"a": 8.341}, "sites": [["Ca", "8c", 0.25, 0.25, 0.25], ["Ir", "2a", 0, 0, 0], ["Ir", "12d", 0.25, 0, 0.5], ["As", "12e", 0.3213, 0, 0]], "relaxed_in": "r²SCAN", "starting_structure": "a guess, made by putting other elements into another crystal's structure, and relaxing or resizing it with learned potentials"}, "ground_state": {"method": "r²SCAN", "program": "our DFT code", "energy_above_hull_meV_per_atom": 8, "magnetic_order": "none"}, "run_times": {"this_property": ["Our DFT code, r²SCAN single point with Bader charges (17 atoms, 7×7×7 k-mesh): 34 s on 4 vCPUs (AMD EPYC)."]}}